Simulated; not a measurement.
{"formula": "PtSiS", "space_group": "Pbca", "property": "Bader charges", "method": {"name": "r²SCAN, with Bader's analysis of the density", "program": "our DFT code", "known_error": "In our tests on over 100 crystals, our DFT code's and VASP's mean charges of an element differed by 0.01 e in the median, and by about 0.3 e at most, in perchlorates, where our DFT code's match a calculation with all the electrons."}, "notes": ["A Bader charge is not an oxidation state: in a salt it's usually smaller, and in an alloy it also counts how the atoms share the space.", "Our own script averages the atoms' charges, and gives any maximum of the density on a bond between two like atoms of a non-metal or metalloid to those atoms.", "The values leave out spin–orbit coupling.", "The remaining notes are on the crystal's structure and ground state.", "The gap in r²SCAN is typically 20 to 30% too narrow, by our tests."], "values": {"mean_charges_e": {"Pt": -1.17, "Si": 2.01, "S": -0.84}, "mean_basin_volumes_Å3": {"Pt": 22.3, "Si": 8.4, "S": 19.2}}, "structure": {"cell": {"a": 5.802, "b": 5.831, "c": 11.79}, "sites": [["Pt", "8c", 0.0131, 0.1977, 0.1216], ["Si", "8c", 0.1112, 0.6821, 0.5686], ["S", "8c", 0.1127, 0.0998, 0.3251]], "relaxed_in": "r²SCAN", "starting_structure": "a guess, made by putting other elements into another crystal's structure, and relaxing or resizing it with learned potentials"}, "ground_state": {"method": "r²SCAN", "program": "our DFT code", "energy_above_hull_meV_per_atom": 5, "magnetic_order": "none"}, "notes_on_the_results": {"notes": ["The remaining notes are on the crystal's structure and ground state.", "The crystal lies 5 meV per atom above another structure of this formula, one built by analogy with a form of PtGeS, in space group Pca2_1."]}, "run_times": {"this_property": ["Our DFT code, r²SCAN single point with Bader charges (24 atoms, 100 k-points): 13 s on 16 vCPUs (AMD EPYC)."]}}